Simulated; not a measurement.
{"formula": "AuSbS2", "space_group": "C2/c", "property": "infrared spectrum", "method": {"name": "r²SCAN+rVV10, from the harmonic vibrations at Γ and the Born charges, with the response to a field in r²SCAN", "program": "dft", "known_error": "In our tests of r²SCAN on 200 measured infrared and Raman lines of 41 crystals, half of the frequencies were within 1.6% and nine in ten within 7%, soft ones worst, but no intensity was compared with a measurement."}, "notes": ["By symmetry, the optical modes are 10Ag + 11Bg, seen in Raman spectra alone; and 12Au + 12Bu, seen in infrared spectra alone.", "Only a few kinds of bond are examined in naming a mode's motion, so it may also stretch others.", "The lines are at their harmonic, transverse frequencies. Stability away from Γ wasn't calculated. Intensities are areas, averaged over directions and for a mole of the formula as it's written. A relative one has the largest as 100, and is null where symmetry forbids the line. Brackets give the direction of the field that is absorbed. Only the main shares of the kinetic energy are given.", "The values leave out spin–orbit coupling.", "The remaining notes are on the crystal's structure and ground state.", "The gap in r²SCAN+rVV10 is typically 20 to 30% too narrow, by our tests."], "caution": "Some of these results are doubtful; see the notes after them.", "structure": {"cell": {"a": 14.367, "b": 4.548, "c": 12.258, "beta": 89.97}, "sites": [["Au", "4a", 0, 0, 0], ["Au", "4e", 0, 0.3576, 0.25], ["Sb", "8f", 0.2215, 0.0035, 0.8714], ["S", "8f", 0.0882, 0.3451, 0.4076], ["S", "8f", 0.1641, 0.1248, 0.689]], "relaxed_in": "r²SCAN+rVV10", "starting_structure": "a guess, made by putting other elements into another crystal's structure, and relaxing or resizing it with learned potentials"}, "values": {"infrared_active_lines": 24, "strongest_line_cm-1": 257, "its_intensity_km_per_mol": 141, "total_intensity_km_per_mol": 653, "highest_polar_longitudinal_frequency_cm-1": 347, "lines": [{"frequency_cm-1": 32, "symmetry": "Bu (⊥ b)", "relative_intensity": 1, "raman_active": false, "kinetic_energy": "Au 82%"}, {"frequency_cm-1": 33, "symmetry": "Bg", "relative_intensity": null, "raman_active": true, "kinetic_energy": "Au 48%, Sb 34%, S 18%"}, {"frequency_cm-1": 35, "symmetry": "Ag", "relative_intensity": null, "raman_active": true, "kinetic_energy": "Au 43%, Sb 42%, S 15%"}, {"frequency_cm-1": 45, "symmetry": "Bg", "relative_intensity": null, "raman_active": true, "kinetic_energy": "Au 84%"}, {"frequency_cm-1": 46, "symmetry": "Au (∥ b)", "relative_intensity": 0, "raman_active": false, "kinetic_energy": "Au 90%"}, {"frequency_cm-1": 48, "symmetry": "Bu (⊥ b)", "relative_intensity": 0, "raman_active": false, "kinetic_energy": "Au 56%, Sb 34%"}, {"frequency_cm-1": 49, "symmetry": "Au (∥ b)", "relative_intensity": 0, "raman_active": false, "kinetic_energy": "Au 63%, Sb 29%"}, {"frequency_cm-1": 56, "symmetry": "Bg", "relative_intensity": null, "raman_active": true, "kinetic_energy": "Sb 77%, S 20%"}, {"frequency_cm-1": 56, "symmetry": "Ag", "relative_intensity": null, "raman_active": true, "kinetic_energy": "Sb 46%, Au 44%"}, {"frequency_cm-1": 56, "symmetry": "Au (∥ b)", "relative_intensity": 0, "raman_active": false, "kinetic_energy": "Au 57%, Sb 27%, S 16%"}, {"frequency_cm-1": 64, "symmetry": "Au (∥ b)", "relative_intensity": 0, "raman_active": false, "kinetic_energy": "Au 84%"}, {"frequency_cm-1": 68, "symmetry": "Bu (⊥ b)", "relative_intensity": 0, "raman_active": false, "kinetic_energy": "Au 74%, Sb 16%"}, {"frequency_cm-1": 75, "symmetry": "Bu (⊥ b)", "relative_intensity": 0, "raman_active": false, "kinetic_energy": "Au 86%"}, {"frequency_cm-1": 80, "symmetry": "Bg", "relative_intensity": null, "raman_active": true, "kinetic_energy": "Sb 47%, Au 34%, S 18%"}, {"frequency_cm-1": 81, "symmetry": "Ag", "relative_intensity": null, "raman_active": true, "kinetic_energy": "Sb 69%, S 17%"}, {"frequency_cm-1": 89, "symmetry": "Au (∥ b)", "relative_intensity": 1, "raman_active": false, "kinetic_energy": "Sb 56%, Au 27%, S 17%"}, {"frequency_cm-1": 93, "symmetry": "Bu (⊥ b)", "relative_intensity": 6, "raman_active": false, "kinetic_energy": "Au 43%, Sb 40%, S 17%"}, {"frequency_cm-1": 103, "symmetry": "Bu (⊥ b)", "relative_intensity": 0, "raman_active": false, "kinetic_energy": "Sb 78%"}, {"frequency_cm-1": 104, "symmetry": "Bg", "relative_intensity": null, "raman_active": true, "kinetic_energy": "Sb 81%"}, {"frequency_cm-1": 117, "symmetry": "Ag", "relative_intensity": null, "raman_active": true, "kinetic_energy": "Sb 61%, S 39%"}, {"frequency_cm-1": 118, "symmetry": "Au (∥ b)", "relative_intensity": 19, "raman_active": false, "kinetic_energy": "Sb 56%, S 38%"}, {"frequency_cm-1": 139, "symmetry": "Au (∥ b)", "relative_intensity": 35, "raman_active": false, "kinetic_energy": "S 56%, Sb 41%"}, {"frequency_cm-1": 141, "symmetry": "Ag", "relative_intensity": null, "raman_active": true, "kinetic_energy": "S 61%, Sb 39%"}, {"frequency_cm-1": 159, "symmetry": "Bu (⊥ b)", "relative_intensity": 28, "raman_active": false, "kinetic_energy": "S 93%"}, {"frequency_cm-1": 160, "symmetry": "Bg", "relative_intensity": null, "raman_active": true, "kinetic_energy": "S 96%"}, {"frequency_cm-1": 253, "symmetry": "Ag", "relative_intensity": null, "raman_active": true, "kinetic_energy": "S 87%", "motion": "stretches Sb–S"}, {"frequency_cm-1": 257, "symmetry": "Au (∥ b)", "relative_intensity": 100, "raman_active": false, "kinetic_energy": "S 86%", "motion": "stretches Sb–S"}, {"frequency_cm-1": 261, "symmetry": "Bg", "relative_intensity": null, "raman_active": true, "kinetic_energy": "S 79%", "motion": "stretches Sb–S"}, {"frequency_cm-1": 263, "symmetry": "Bu (⊥ b)", "relative_intensity": 86, "raman_active": false, "kinetic_energy": "S 80%", "motion": "stretches Sb–S"}, {"frequency_cm-1": 274, "symmetry": "Au (∥ b)", "relative_intensity": 6, "raman_active": false, "kinetic_energy": "S 87%", "motion": "stretches Sb–S"}, {"frequency_cm-1": 277, "symmetry": "Ag", "relative_intensity": null, "raman_active": true, "kinetic_energy": "S 87%", "motion": "stretches Sb–S"}, {"frequency_cm-1": 285, "symmetry": "Bg", "relative_intensity": null, "raman_active": true, "kinetic_energy": "S 82%, Sb 17%", "motion": "stretches Sb–S"}, {"frequency_cm-1": 288, "symmetry": "Bu (⊥ b)", "relative_intensity": 12, "raman_active": false, "kinetic_energy": "S 83%", "motion": "stretches Sb–S"}, {"frequency_cm-1": 310, "symmetry": "Ag", "relative_intensity": null, "raman_active": true, "kinetic_energy": "S 88%", "motion": "stretches Sb–S"}, {"frequency_cm-1": 311, "symmetry": "Bu (⊥ b)", "relative_intensity": 39, "raman_active": false, "kinetic_energy": "S 82%, Au 15%", "motion": "stretches Au–S"}, {"frequency_cm-1": 312, "symmetry": "Au (∥ b)", "relative_intensity": 21, "raman_active": false, "kinetic_energy": "S 86%", "motion": "stretches Sb–S"}, {"frequency_cm-1": 313, "symmetry": "Bg", "relative_intensity": null, "raman_active": true, "kinetic_energy": "S 84%", "motion": "stretches Au–S and Sb–S"}, {"frequency_cm-1": 321, "symmetry": "Au (∥ b)", "relative_intensity": 12, "raman_active": false, "kinetic_energy": "S 86%", "motion": "stretches Au–S"}, {"frequency_cm-1": 325, "symmetry": "Ag", "relative_intensity": null, "raman_active": true, "kinetic_energy": "S 97%", "motion": "stretches Au–S and Sb–S"}, {"frequency_cm-1": 331, "symmetry": "Bu (⊥ b)", "relative_intensity": 75, "raman_active": false, "kinetic_energy": "S 81%, Sb 18%", "motion": "stretches Sb–S"}, {"frequency_cm-1": 335, "symmetry": "Ag", "relative_intensity": null, "raman_active": true, "kinetic_energy": "S 99%", "motion": "stretches Au–S"}, {"frequency_cm-1": 338, "symmetry": "Bg", "relative_intensity": null, "raman_active": true, "kinetic_energy": "S 97%", "motion": "stretches Au–S"}, {"frequency_cm-1": 339, "symmetry": "Bu (⊥ b)", "relative_intensity": 6, "raman_active": false, "kinetic_energy": "S 83%, Au 16%", "motion": "stretches Au–S"}, {"frequency_cm-1": 344, "symmetry": "Au (∥ b)", "relative_intensity": 13, "raman_active": false, "kinetic_energy": "S 94%", "motion": "stretches Au–S"}, {"frequency_cm-1": 349, "symmetry": "Bg", "relative_intensity": null, "raman_active": true, "kinetic_energy": "S 81%, Sb 17%", "motion": "stretches Sb–S"}]}, "ground_state": {"method": "r²SCAN+rVV10", "program": "dft", "energy_above_hull_meV_per_atom": 45, "magnetic_order": "none"}, "notes_on_the_results": {"notes": ["The second strongest line, at 263 cm⁻¹, is 86% as strong as the strongest, so a small error could make them change places.", "The Born charges, as means over directions and each element's atoms, are 0.23 for Au, 2.62 for Sb and −1.42 for S. A line's dipole needn't follow from the mean Born charges, since their principal values run from −0.17 to 0.77 for Au, from 1.62 to 3.19 for Sb and from −2.76 to −0.58 for S.", "The remaining notes are on the crystal's structure and ground state.", "Learned potentials relaxed some other structures of this formula and put them higher, and DFT didn't calculate them, so one may still be lower."]}, "run_times": {"this_property": ["r²SCAN+rVV10 finite-difference Γ-point phonons with their ground state (16 atoms, 80 k-points): 6.0 min on 16 vCPUs (Intel Xeon).", "r²SCAN DFPT permittivity and Born charges with their ground state (16 atoms, 80 k-points, further k-points of its own for the field's response): 2.7 min on 16 vCPUs (Intel Xeon).", "Together these used 2.3 vCPU-hours."]}}